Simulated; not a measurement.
{"series": "Substitutional Mo at the 1/2⟨110⟩ edge dislocation in fcc elements", "what_changes": "the host", "about": "These values are gathered from the members' own records, and the series may have further members that aren't given here. A pair of members is compared in the methods that have both. The methods disagree on it if two put it in opposite orders, each by more than any stated margin, and it's otherwise too close to tell if one is within that margin. Signs are counted likewise. A percentage is null where the mean size is within the margin. Agreement between methods doesn't show that they're right.", "quantities": [{"quantity": "the binding energy at the best place found, in eV (positive for attraction)", "methods_and_checks": ["Plane-wave PAW DFT, on periodic arrays of dislocations 1 to 4 nm apart. PBEsol relaxed the structures, or RPBE those of Fe, Co and Ni, and the other methods are single points. This kind of calculation narrowly missed its check against measurements. r²SCAN gave 9 of 13 bindings within a factor of 1.5 (median error 18%), while H in Al, N in Fe, O in Ta and Ag in Al were 36 to 70% too weak. Differences between like cases had 13 of 16 signs right, but a median error of 53%, where 50% was allowed. That covers only the hosts Al, Fe, Ni, Cu, Ag, Ta and W."], "members": [{"member": "Al", "note": "Its record lists doubts.", "PBEsol": -0.03, "r²SCAN": -0.07, "RPBE": -0.03}, {"member": "Ni", "r²SCAN": 0.4}, {"member": "Cu", "RPBE": 0.08}, {"member": "Rh", "RPBE": 0.2}, {"member": "Pd", "note": "Its record lists doubts.", "PBEsol": -0.05, "RPBE": -0.1}, {"member": "Ag", "note": "Its record lists doubts.", "PBEsol": -0.02, "r²SCAN": -0.06, "RPBE": -0.05}, {"member": "Ir"}, {"member": "Pt", "note": "Its record lists doubts.", "PBEsol": -0.06, "r²SCAN": -0.06, "RPBE": -0.06}, {"member": "Au", "note": "Its record lists doubts.", "PBEsol": -0.05, "r²SCAN": -0.07, "RPBE": -0.05}]}]}